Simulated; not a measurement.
{"material": "amorphous Si₄₂Al₃₈Y₂₀ oxide", "family": "silicate, aluminate and oxynitride glasses", "design": {"Al": 38, "Mg": 0, "Sr": 0, "La": 0, "Y": 20, "Sc": 0, "Ta": 0, "Ti": 0, "nitrogen": 0}, "nominal_atomic_percent": {"Si": 15.5, "Al": 14.02, "Y": 7.38, "O": 63.1}, "method": "One small cell of this glass, which a learned potential quenched from the melt. r²SCAN in the DFT code relaxed the atoms without spin, in a cell whose volume the potential had set, and HSE06 was run on the result. A gap lies between a cell's highest filled and lowest empty levels at Γ, so tail and defect states count. The formation energy is from the elements' crystals and O₂ and N₂ molecules, with no correction. The quench is many orders of magnitude faster than any real melt's, and the glass has no hydrogen or pores, so a deposited film may be denser or lighter. This composition may crystallise or unmix when it is really melted.", "check_against_measurements": "None of these values has been checked against measurements.", "atoms_in_the_cell": {"Al": 12, "O": 51, "Si": 12, "Y": 6}, "shows_crystalline_order": false, "formation_energy_ev_per_atom": -3.16, "r2scan_gap_ev": 4.629, "hse06_gap_ev": 5.689, "relaxation": {"converged": true, "steps": 13, "energy_change_ev": -0.222, "largest_force_left_ev_per_angstrom": 0.019}, "structure_from_the_learned_potential": {"cubic_cell_side_angstrom": 10.26, "positions_angstrom": {"Al": [[6.008, 7.84, 5.122], [7.123, 9.166, 10.227], [3.019, 2.616, 8.981], [7.919, 10.213, 5.436], [9.112, 0.246, 2.147], [4.582, 0.321, 8.539], [6.727, 5.004, 6.529], [2.469, 5.328, 7.159], [3.685, 0.856, 1.387], [6.508, 9.905, 2.78], [4.9, 7.734, 9.588], [5.517, 7.102, 2.203]], "O": [[0.962, 9.317, 9.565], [5.251, 1.705, 7.735], [3.524, 9.675, 7.464], [7.328, 1.5, 6.068], [0.161, 4.726, 0.734], [3.856, 4.065, 8.392], [8.584, 9.381, 9.338], [4.682, 1.587, 5.128], [6.301, 6.202, 5.405], [3.122, 1.914, 2.731], [8.942, 6.466, 1.923], [3.237, 8.079, 10.186], [1.1, 7.567, 1.236], [1.757, 5.446, 8.992], [5.446, 3.638, 0.248], [6.274, 8.226, 3.371], [10.197, 0.822, 8.056], [6.781, 9.097, 5.942], [10.059, 2.615, 6.177], [1.749, 3.122, 10.136], [2.52, 7.121, 6.814], [6.016, 3.563, 5.727], [6.389, 4.895, 8.229], [4.235, 8.29, 5.332], [6.341, 3.016, 2.842], [1.683, 9.069, 4.177], [6.198, 7.744, 0.663], [3.783, 7.127, 2.576], [7.494, 10.125, 1.369], [3.774, 1.266, 9.887], [0.838, 5.048, 6.496], [7.802, 4.316, 0.976], [2.545, 4.518, 2.65], [4.886, 0.08, 2.408], [4.885, 7.444, 7.849], [5.713, 5.362, 2.328], [0.088, 1.027, 3.344], [2.317, 10.02, 1.472], [9.858, 0.913, 0.617], [3.316, 4.909, 5.562], [0.582, 6.633, 3.614], [4.59, 5.964, 9.985], [9.592, 8.902, 2.642], [8.421, 4.507, 6.186], [9.83, 3.939, 8.49], [2.083, 2.28, 7.587], [5.626, 9.494, 9.369], [9.568, 9.761, 5.447], [9.456, 3.839, 2.933], [1.488, 0.808, 5.584], [7.738, 0.564, 3.703]], "Si": [[6.317, 4.05, 1.587], [9.857, 4.127, 6.835], [0.839, 1.547, 6.913], [3.769, 8.156, 6.955], [5.159, 4.652, 9.209], [1.921, 8.83, 0.485], [9.107, 4.877, 1.72], [0.755, 4.308, 9.519], [9.909, 0.028, 9.466], [5.773, 2.01, 6.26], [10.17, 7.442, 2.436], [0.537, 10.16, 4.521]], "Y": [[2.754, 5.936, 1.016], [8.033, 2.894, 4.382], [1.182, 2.785, 2.164], [4.231, 3.677, 3.994], [2.512, 6.712, 4.422], [3.491, 0.03, 4.24]]}}, "structure_relaxed_by_dft": {"cubic_cell_side_angstrom": 10.26, "positions_angstrom": {"Al": [[6.023, 7.848, 5.117], [7.156, 9.075, 10.191], [3.01, 2.506, 9.042], [7.889, 10.247, 5.382], [9.091, 0.211, 2.139], [4.672, 0.275, 8.546], [6.669, 5.055, 6.694], [2.256, 5.523, 7.09], [3.667, 0.732, 1.457], [6.516, 9.834, 2.772], [4.88, 7.634, 9.591], [5.552, 7.048, 2.192]], "O": [[1.066, 9.561, 9.33], [5.399, 1.63, 7.774], [3.628, 9.716, 7.377], [7.345, 1.571, 5.987], [0.228, 4.757, 0.705], [3.977, 3.851, 8.588], [8.636, 9.316, 9.311], [4.663, 1.694, 5.201], [6.344, 6.263, 5.556], [3.092, 1.785, 2.816], [8.947, 6.476, 1.873], [3.227, 8.104, 10.1], [0.931, 7.678, 0.837], [1.802, 5.346, 8.887], [5.513, 3.594, 0.419], [6.324, 8.151, 3.366], [10.02, 0.961, 8.015], [6.63, 9.246, 5.855], [10.102, 2.737, 6.138], [1.703, 3.028, 10.148], [2.386, 7.289, 6.787], [5.953, 3.64, 5.86], [6.373, 4.955, 8.406], [4.229, 8.231, 5.326], [6.409, 3.01, 2.962], [1.683, 9.093, 4.206], [6.209, 7.663, 0.638], [3.82, 7.077, 2.606], [7.481, 10.033, 1.342], [3.811, 1.158, 9.924], [0.646, 5.248, 6.441], [7.864, 4.277, 1.037], [2.643, 4.366, 2.6], [4.862, 10.246, 2.506], [4.773, 7.333, 7.854], [5.822, 5.343, 2.461], [0.089, 1.005, 3.334], [2.251, 9.983, 1.398], [9.821, 0.883, 0.602], [3.187, 5.023, 5.591], [0.937, 6.56, 3.037], [4.521, 5.897, 10.132], [9.635, 8.874, 2.626], [8.34, 4.516, 6.273], [9.845, 3.925, 8.486], [2.056, 2.252, 7.627], [5.675, 9.366, 9.3], [9.525, 9.741, 5.432], [9.549, 3.901, 2.956], [1.427, 0.823, 5.619], [7.769, 0.528, 3.639]], "Si": [[6.4, 4.037, 1.703], [9.802, 4.2, 6.859], [0.783, 1.606, 6.923], [3.749, 8.159, 6.955], [5.158, 4.581, 9.385], [1.901, 8.906, 0.268], [9.181, 4.889, 1.712], [0.794, 4.253, 9.498], [9.884, 0.078, 9.404], [5.801, 2.064, 6.306], [10.213, 7.478, 2.175], [0.512, 10.165, 4.536]], "Y": [[2.611, 6.006, 1.141], [8.06, 3.007, 4.445], [1.217, 2.726, 2.163], [4.211, 3.725, 4.068], [2.495, 6.872, 4.429], [3.53, 0.064, 4.431]]}}, "run_times": ["a learned potential's quench at 7 K/ps in LAMMPS, 4 melts to a run, 4 runs (401 atoms): 3,963 to 4,895 s each on 4 vCPUs (AMD EPYC).", "a learned potential's quench of 6 small cells in LAMMPS (81 atoms): 227 s on 4 vCPUs (AMD EPYC).", "r²SCAN relaxation, 6 runs (76 to 81 atoms): 28 to 68 s each on 16 vCPUs (AMD EPYC, Intel Xeon).", "r²SCAN single point, 6 runs (76 to 81 atoms): 9 to 11 s each on 16 vCPUs (AMD EPYC).", "HSE06 single point, 6 runs (76 to 81 atoms): 15 to 58 s each on 16 vCPUs (AMD EPYC, Intel Xeon)."]}